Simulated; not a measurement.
{"formula": "RhPdP", "space_group": "P4/nmm", "property": "plasma frequency and Fermi velocity", "method": {"name": "r²SCAN", "program": "The DFT code and BoltzTraP2 26.3.1", "known_error": "In our tests on 28 metals, its plasma frequencies missed the measured ones by 13% in the median and were mostly too high, most of all in the magnets Fe and FeSn, at 1.7 and 2.6 times the measured."}, "notes": ["BoltzTraP2 interpolated the bands from 224 irreducible k-points. The sums over the Fermi surface are at 300 K, without spin–orbit coupling. The plasma frequency is Drude's, unscreened. All electrons are taken to have one mean free path λ, which isn't calculated. Correlations that make electrons heavier are left out."], "caution": "The crystal's structure or ground state is in some doubt; see the notes after the results.", "structure": {"origin_choice": 2, "cell": {"a": 3.816, "c": 5.926}, "sites": [["Rh", "2a", 0.75, 0.25, 0], ["Pd", "2c", 0.25, 0.25, 0.39], ["P", "2c", 0.25, 0.25, 0.7701]], "relaxed_in": "r²SCAN", "starting_structure": "a guess, made by putting other elements into another crystal's structure, and relaxing or resizing it with learned potentials"}, "values": {"plasma_frequency_eV": 2.97, "rms_fermi_velocity_1e5_m_per_s": 5.25, "resistivity_times_mean_free_path_1e-16_ohm_m2": 32.1, "lowest_plasma_frequency_eV": 2.96, "highest_plasma_frequency_eV": 2.97, "resistivity_times_mean_free_path_along_best_axis_1e-16_ohm_m2": 29.9, "resistivity_times_mean_free_path_along_worst_axis_1e-16_ohm_m2": 37.8}, "ground_state": {"method": "r²SCAN", "program": "dft", "energy_above_hull_meV_per_atom": 13, "magnetic_order": "none"}, "notes_on_the_results": {"notes": ["The plasma frequency is 2.96 eV in the ab plane and 2.97 along c, with a root mean square of 2.97. On their own k-mesh, these sums have 0.18 states per eV and atom at the Fermi level.", "The resistivity times λ is 29.9 × 10⁻¹⁶ Ω m² in the ab plane and 37.8 along c, with a harmonic mean of 32.1.", "The remaining notes are on the crystal's structure and ground state.", "The crystal lies 13 meV per atom above another structure of this formula, one built by analogy with a form of NbRhP, in space group Pnma."]}, "run_times": {"this_property": ["r²SCAN single point with band energies, 3 runs (6 atoms, 500 k-points): from 9 s (bands at 90 k-points) to 10 s (bands at 320 k-points) on 4 vCPUs (AMD EPYC), summing to 29 s.", "BoltzTraP2, band interpolation and Boltzmann transport, 2 runs (6 atoms, 4 bands): 6 s (90 irreducible k-points) and 6 s (224 irreducible k-points) on 4 vCPUs (AMD EPYC).", "Together these used 2.7 vCPU-minutes."]}}